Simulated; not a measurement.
{"reaction": "Cu(dmap)2 + HN(CH3)2 → Cu(N(CH3)2)(dmap) + Hdmap", "what": "Protolysis in the gas: the N(CH3)2 of HN(CH3)2 takes the place of dmap on Cu, and that leaves with its H.", "abbreviations": {"Hdmap": "1-dimethylamino-2-propanol, C5H13NO", "dmap": "1-dimethylamino-2-propoxide, C5H12NO"}, "about": "One reaction of two uncharged molecules in the gas. The first is a precursor for atomic layer or chemical vapour deposition, a fragment of one or the product of its earlier exchanges, and the other a co-reactant, etchant, by-product or radical that it may meet. Such reactions run where doses overlap, and are only analogues of those on a surface. The reaction was listed by rule, so the same pair may react faster in another way, and its molecules may never have been made. Each is taken as a monomer, though some, such as BH3 and many of Al's, dimerise. Formulas show which atoms are joined, and no multiple bonds.", "method": {"program": "PySCF 2.15.1, in Gaussian basis sets with density fitting. Elements beyond Kr have scalar-relativistic core potentials, and lighter ones no relativity.", "search": "The learned potential OrbMol-v2 searched each molecule's shapes, conformers and spins. It sought the path from random guesses with the bonds half made, and by drawing the free molecules together, and followed each saddle down on both sides. Isomers of one complex are taken to interconvert freely.", "structures": "The lowest few forms of each molecule and the lowest path's saddles were relaxed in ωB97X-D3(BJ), in def2-TZVP with def2-SVP on C and H. So were that path's intermediates, and the reactants' complex and the deepest one where the potential binds them by over 34 kJ/mol, in one whole spin. That functional also gave the harmonic vibrations (by finite differences), the dipoles, the Mayer bond orders and the Hirshfeld charges, whose free atoms are spherical, spin-restricted Hartree–Fock ones.", "energies": "Single points on those structures in def2-TZVPD, with no counterpoise correction. ωB97M-V is the main method, and each molecule has the spin that is lowest in it. Open shells are unrestricted, and so is a singlet saddle, pair's complex or molecule with a partly filled d shell, where ωB97X-D3(BJ) finds that lower. Those states were tested for stability only in that functional, from which the others start. The d⁰ molecules of Cr, Ru and Os were tested too, unless a doubt says otherwise, but are taken as open shells only where all four functionals prefer that by 8 kJ/mol or more, since exact exchange favours it. Other singlet molecules are restricted and untested. r²SCAN has no exact exchange, and usually puts barriers too low. Spin–orbit coupling is left out, but for the levels of free O, OH and halogen atoms, which are from separate first-order PBE0 runs in our DFT code.", "thermal_terms": "Ideal gases at 1 bar, of rigid rotors with unscaled harmonic vibrations, each in one conformer. The entropy of modes under about 100 cm⁻¹ is damped by Grimme's formula. All the methods share these terms.", "rates": "Transition-state theory from the free reactants over each saddle, with Eckart's tunnelling. That is in series with their meeting, as hard spheres 5 Å across, and with the products' parting, by detailed balance with such a meeting (or for a single product, with its falling apart at kT/h). They're forward rates, in the limit of high pressure, with any complex in a steady state. An error of 10 kJ/mol changes one eightfold at 300 °C. The shared entropies' error can be tenfold too, and isn't in the spread."}, "known_errors": ["Against measurements on small molecules, ωB97M-V missed three of our five marks. Its reaction enthalpies are off by 7 kJ/mol on average (8%) in 27 cases with no transition metal, which passed, and by 20 (24%) in 14 with one, which missed. Its 16 rates of abstraction are off threefold on average, which passed. Its 12 other rates are off twentyfold, and their changes between like cases by 106%, which missed. The worst are its only two of transition metals: Ti(NMe2)4 with NH3 is ten million times too slow, for no known reason, and Fe(CO)4 with H2, which changes spin, 20,000 times too fast. Its 20 activation energies are off by 7 kJ/mol (42%), which missed. In that order CCSD(T), which lacks that Ti case, is off by 6%, 16%, elevenfold, eightfold and 21%. Four more cases have no calculated rate. Nearly all the rates are of silanes and germanes, and none is of Mo, W, Ru, Rh or Ir, nor of an exchange between centres, a silylation, an addition to an oxo or a transfer of O.", "In 47 random cases with a rate, most of them small, a separate search from other random starts gave one over ten times higher in 1 (2%), by 300,000 times, and over ten times lower in 2.", "DFT refines only the potential's lowest saddle for a stage, unless that fails. "], "molecules": {"Cu(dmap)2": {"spin": "doublet", "reacting_bonds": ["Cu–O 1.88 Å, order 0.75; summed over that group's 2 donor atoms, 1.17"], "charges_e": ["Cu +0.57"], "dipole_D": 0.18, "symmetry_number": 2}, "HN(CH3)2": {"spin": "singlet", "reacting_bonds": ["H–N 1.01 Å, order 0.98"], "dipole_D": 1.07, "symmetry_number": 1}, "Cu(N(CH3)2)(dmap)": {"spin": "doublet", "reacting_bonds": ["Cu–N 1.81 Å, order 1.04"], "charges_e": ["Cu +0.49"], "dipole_D": 5.22, "symmetry_number": 1}, "Hdmap": {"spin": "singlet", "reacting_bonds": ["H–O 0.97 Å, order 0.96"], "dipole_D": 2.67, "symmetry_number": 1}}, "reaction_enthalpy_at_298_K_kJ_mol": {"ωB97M-V": 100.0, "PW6B95-D3(BJ)": 93.4, "PBE0-D3(BJ)": 87.2, "r²SCAN-D4": 84.0, "range": "16.0 kJ/mol, 18% of their mean size", "signs": "agree"}, "of_which_zero_point_kJ_mol": -6.1, "reaction_entropy_at_298_K_J_mol_K": 52.3, "ωB97M-V_reaction_free_energy_at_1_bar_kJ_mol": {"100 °C": 80.9, "200 °C": 76.3, "300 °C": 71.6, "400 °C": 67.1}, "paths": [{"whole_spin": "doublet", "tries": 160, "path": "The lowest found. A lower one may exist.", "stages": [{"saddle_between": "the reactants' complex and the products' complex, by descents on the potential, whose saddle is like this one", "imaginary_mode_cm-1": "880i", "enthalpy_over_the_free_reactants_at_298_K_kJ_mol": {"ωB97M-V": 40.3, "PW6B95-D3(BJ)": 41.8, "PBE0-D3(BJ)": 34.0, "r²SCAN-D4": 33.5, "range": "8.3 kJ/mol, 22% of their mean size", "signs": "agree"}, "of_which_zero_point_kJ_mol": -7.2, "entropy_at_298_K_J_mol_K": -182.7, "parting": ["Cu–O 2.11 Å, order 0.41; summed over that group's 2 donor atoms, 0.50", "H–N 1.34 Å, order 0.36"], "forming": ["Cu–N 2.00 Å, order 0.63", "H–O 1.16 Å, order 0.55"], "charge_on_the_first_reactants_atoms_e": 0.13, "spin_on_them": 0.91, "structure_Å": "Cu 0.00 0.00 0.00; C 1.54 3.33 2.02; H 0.79 3.72 2.71; H 2.53 3.68 2.34; H 1.32 3.73 1.01; C 1.47 1.80 1.97; H 1.67 1.42 3.00; O 0.19 1.40 1.56; C 2.54 1.26 1.02; H 2.38 1.72 0.04; H 3.55 1.52 1.39; N 2.43 -0.20 0.82; C 3.27 -0.59 -0.30; H 3.19 -1.68 -0.47; H 4.34 -0.35 -0.13; H 2.94 -0.07 -1.21; C 2.81 -0.93 2.02; H 2.12 -0.71 2.85; H 3.84 -0.68 2.35; H 2.77 -2.01 1.82; C 0.43 1.51 -3.77; H 1.32 2.16 -3.75; H -0.45 2.14 -3.57; H 0.34 1.07 -4.77; C 0.56 0.44 -2.68; H 1.45 -0.18 -2.94; O 0.69 1.01 -1.43; C -0.67 -0.48 -2.69; H -0.73 -1.11 -3.60; H -1.57 0.15 -2.63; N -0.66 -1.33 -1.48; C 0.34 -2.40 -1.57; H 1.33 -1.97 -1.77; H 0.37 -2.96 -0.62; H 0.09 -3.11 -2.39; C -1.99 -1.91 -1.24; H -2.72 -1.10 -1.11; H -1.97 -2.52 -0.34; H -2.30 -2.53 -2.10; C -2.27 -0.44 1.84; H -2.49 0.58 1.47; H -2.94 -1.15 1.31; H -2.55 -0.47 2.91; N -0.86 -0.74 1.64; H -0.20 0.39 1.97; C -0.53 -2.06 2.14; H 0.53 -2.28 1.97; H -1.13 -2.86 1.66; H -0.72 -2.15 3.23"}], "lowest_complexes_found": [{"what": "the reactants' complex", "enthalpy_over_the_free_reactants_at_298_K_kJ_mol": {"ωB97M-V": -36.0, "PW6B95-D3(BJ)": -31.3, "PBE0-D3(BJ)": -30.7, "r²SCAN-D4": -29.4, "range": "6.6 kJ/mol, 21% of their mean size", "signs": "agree"}, "entropy_at_298_K_J_mol_K": -169.6, "parting": ["Cu–O 1.91 Å, order 0.71; summed over that group's 2 donor atoms, 1.03", "H–N 1.01 Å, order 0.95"], "forming": ["Cu–N 2.24 Å, order 0.24", "H–O 2.57 Å, order 0.00"], "charge_on_the_first_reactants_atoms_e": -0.1, "spin_on_them": 0.98}]}], "rates": {"°C": [100, 200, 300, 400], "log10_rate_constant_cm3_per_molecule_and_s": {"ωB97M-V": [-21.7, -20.3, -19.4, -18.7], "PW6B95-D3(BJ)": [-21.9, -20.5, -19.5, -18.8], "PBE0-D3(BJ)": [-20.8, -19.6, -18.8, -18.2], "r²SCAN-D4": [-20.7, -19.5, -18.8, -18.2], "range": [1.2, 1.0, 0.7, 0.6]}, "ωB97M-V_log10_chance_per_collision": [-12.3, -10.9, -10.0, -9.4], "ωB97M-V_limited_at_300_°C_by": "a saddle", "ωB97M-V_tunnelling_factor_at_the_highest_saddle": [1.0, 1.0, 1.0, 1.0]}, "run_times": ["search over shapes, conformers and spins, with the learned potential OrbMol-v2, 2 runs (29 to 39 atoms): 89 to 197 s each on 16 vCPUs (AMD EPYC).", "ωB97X-D3(BJ) relaxations and vibrations, and single points in four functionals, in PySCF (39 atoms): 6,426 s on 32 vCPUs (AMD EPYC).", "search over shapes, conformers and spins, with the learned potential OrbMol-v2, 2 runs (10 to 20 atoms): 25 to 74 s each on 4 vCPUs (AMD EPYC).", "ωB97X-D3(BJ) relaxations and vibrations, and single points in four functionals, in PySCF (10 atoms): 95 s on 4 vCPUs (AMD EPYC).", "ωB97X-D3(BJ) relaxations and vibrations, and single points in four functionals, in PySCF (29 atoms): 3,499 s on 16 vCPUs (AMD EPYC).", "ωB97X-D3(BJ) relaxations and vibrations, and single points in four functionals, in PySCF (20 atoms): 757 s on 8 vCPUs (AMD EPYC).", "search for a reaction's path, with the learned potential OrbMol-v2 (49 atoms): 4,275 s on 16 vCPUs (AMD EPYC).", "ωB97X-D3(BJ) saddle search and vibrations, and single points in four functionals, in PySCF (49 atoms): 19,002 s on 32 vCPUs (AMD EPYC).", "ωB97X-D3(BJ) relaxation of a complex, its vibrations, and single points in four functionals, in PySCF (49 atoms): 23,464 s on 32 vCPUs (AMD EPYC).", "search for a reaction's path, with the learned potential OrbMol-v2 (49 atoms): 1,678 s on 32 vCPUs (Intel Xeon)."]}